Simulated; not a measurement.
{"title": "Cl dissolved in Ti₂N, between its sites and at its vacancies", "series": ["Cl in conducting nitrides, at vacancies", "Cl in conducting nitrides, between the sites", "Light impurities in Ti₂N, at N vacancies", "Light impurities in Ti₂N, at Ti vacancies", "Light impurities in Ti₂N, between the sites"], "method": "Plane-wave PAW DFT in VASP 6.6.1, in a neutral periodic cell of the ideal crystal, of fixed size, with no spin–orbit coupling. The supercells have no spin, though PBEsol tested the guest's main structures for a moment. The learned potentials PET-MAD-S 1.6 and PET-OMat-S 1.0 proposed structures and shaped the optimiser's steps, and give none of the values. r²SCAN relaxed them with quicker settings: a coarse 2×2×2 k-mesh, a smearing of 0.2 eV, a cutoff of 400 eV, and softer PAW datasets, some with fewer semicore shells. Those also gave the guest's force constants, by central differences with the host held still. Its final energies are single points at 500 eV, with the recommended or harder datasets, on a 5×5×5 mesh in the coarse mesh's density (Harris's energy), extrapolated from a smearing of 0.1 eV to none. For those each structure was given any symmetry that it had within 0.1 Å, and stretched to those datasets' lattice, which was relaxed at 800 eV. r²SCAN+rVV10, PBEsol and RPBE gave single points at those structures on the coarse mesh, stretched to each one's own lattice (for r²SCAN+rVV10 only to first order, by the pressure), and take r²SCAN's correction for the mesh and its force constants. Each relaxed its own gases and elements.", "search": "Each potential relaxed the guest from starts all over the crystal and within 2.8 Å of each vacancy, and shook the lowest forms. Forms with a neighbour of another element in the vacancy, and the guest at that neighbour's site, were also sought. r²SCAN screened the unlike low ones by single points, and relaxed the likeliest. A lower form can be missed, and the guest meets no other defect or guest. Twenty random cases were searched again, harder and from another seed but with the same potentials. They gave no lower interstitial, and one trap that was 0.04 eV lower. ", "definitions": "A solution energy is that of putting one guest atom in the crystal, in the lowest form found, and is positive where that costs energy. It's static unless it has the zero-point energies, of the guest and the gas alone. At a vacancy the guest may take the empty site or lie beside it, and the removed atom joins its own pure element (N₂ gas; hexagonal close-packed Ti), so those energies are lower in a crystal that is poor in that element, and the sites are not for one equilibrium. A binding energy is that gained when an interstitial guest meets a vacancy that is already there. A solubility is the guests per host atom in equilibrium with 1 bar of each named gas, for an ideal gas and guests that don't meet. Above about −2 it only says how far the guest's activity must fall for the solution to be dilute, and any compound that the guest forms with the host would cap it. Values at a temperature count the guest's own harmonic vibrations and its equivalent places, but not the host's vibrations, expansion, melting or changes of phase, which can be worth a decade or two. A relaxation volume is the defect's swelling of the crystal at a fixed shape: the rise in the cell's pressure times its volume, over the bulk modulus for an even scaling of the perfect crystal. A free crystal's can differ much where the crystal is anisotropic or its atoms shift under pressure, and a small one even in sign. The strain energy is roughly what the even swelling would release, and hasn't been taken off.", "known_errors": "We found no sound measurement for this sort of guest and host, so these values are unchecked. In tests, a still finer mesh moved solution and binding energies by up to 0.07 eV (6%) in eight cases, harder datasets at 600 eV by up to 0.04 eV (1%) in six, and a self-consistent density moved five solution energies by up to 0.03 eV (1%). Seventeen metals' vacancies were within 3% of a second program's. The fine mesh's own correction can be 0.6 eV (20 to 60%), so the other methods, which borrow it, aren't wholly independent. The cell's size wasn't tested. Relaxation volumes come from the coarse mesh, and were up to 12% off for five interstitials, and probably about 20% for copper's vacancy, though one doubtful test gave 50%.", "doubts": ["Some of these results are doubtful; see the notes after them."], "host": {"name": "Ti₂N", "structure": "anti-rutile", "space_group": "P4_2/mnm (136)", "r²SCAN lattice constants, Å": [4.943, 4.943, 3.028], "r²SCAN bulk modulus, under a uniform stretch with no relaxation, GPa": 217, "supercell": "96 sites, about 12 Å or more from their images", "formation energy, eV per atom": {"r²SCAN": -1.45, "r²SCAN+rVV10": -1.51, "PBEsol": -1.47, "RPBE": -1.18}, "r²SCAN mean Bader charges, e": {"Ti": 1.01, "N": -2.02}}, "forms": {"as an interstitial": {"solution energy, eV": {"from Cl₂ gas": {"static": {"r²SCAN": 1.56, "r²SCAN+rVV10": 1.37, "PBEsol": 1.3, "RPBE": 2.12}, "with zero-point energies": {"r²SCAN": 1.62, "r²SCAN+rVV10": 1.43, "PBEsol": 1.35, "RPBE": 2.18}}, "from HCl, leaving H₂": {"static": {"r²SCAN": 2.54, "r²SCAN+rVV10": 2.34, "PBEsol": 2.23, "RPBE": 3.03}, "with zero-point energies": {"r²SCAN": 2.56, "r²SCAN+rVV10": 2.37, "PBEsol": 2.26, "RPBE": 3.06}}}, "agreement": "r²SCAN, r²SCAN+rVV10, PBEsol and RPBE put the static solution energy from Cl₂ gas from 1.30 to 2.12 eV, a spread of 53% of r²SCAN's value.", "log₁₀ of the solubility in this form": {"under Cl₂": {"100 °C": {"r²SCAN": -26.3, "r²SCAN+rVV10": -23.7, "PBEsol": -22.7, "RPBE": -33.9}, "400 °C": {"r²SCAN": -16.6, "r²SCAN+rVV10": -15.2, "PBEsol": -14.6, "RPBE": -20.8}, "800 °C": {"r²SCAN": -12.1, "r²SCAN+rVV10": -11.2, "PBEsol": -10.8, "RPBE": -14.7}}, "under HCl and H₂": {"100 °C": {"r²SCAN": -39.6, "r²SCAN+rVV10": -36.9, "PBEsol": -35.5, "RPBE": -46.3}, "400 °C": {"r²SCAN": -24.2, "r²SCAN+rVV10": -22.7, "PBEsol": -21.9, "RPBE": -27.9}, "800 °C": {"r²SCAN": -16.9, "r²SCAN+rVV10": -16.0, "PBEsol": -15.5, "RPBE": -19.3}}}, "r²SCAN's lowest form": {"form": "The guest is on a site of N, 0.03 Å from its centre. An atom of N (3.9 Å from the guest) lies off the sites, or shares one.", "guest's nearest atoms' distances, Å": {"Ti": [2.22, 2.23, 2.26, 2.27, 2.28, 2.28]}, "guest's Bader charge, e": -1.52, "guest's Bader volume, Å³": 17.1, "quanta of the guest's vibrations, meV": [44, 49, 52], "relaxation volume, Å³": 14.1, "strain energy of the fixed cell, eV": 0.11, "atoms around the guest (x y z from it, Å)": "Ti -1.60 -1.54 0.02; Ti 1.67 1.48 0.03; Ti -1.00 1.12 1.69; Ti 1.05 -1.18 -1.63; Ti -0.91 1.22 -1.69; Ti 1.05 -1.15 1.67; N 0.04 -0.10 -3.04; N 0.02 -0.02 3.08"}, "other low forms": [{"static energy over that form, eV": {"r²SCAN": 0.11, "r²SCAN+rVV10": 0.08, "PBEsol": 0.18, "RPBE": 0.12}, "in r²SCAN": {"form": "The guest lies 1.77 Å from the nearest site, which is one of Ti.", "guest's nearest atoms' distances, Å": {"Ti": [2.22, 2.22, 2.38, 2.38, 2.38, 2.38], "N": [2.61, 2.61]}, "guest's Bader charge, e": -1.04, "guest's Bader volume, Å³": 15.2, "quanta of the guest's vibrations, meV": [26, 41, 59], "relaxation volume, Å³": 11.1, "strain energy of the fixed cell, eV": 0.07, "atoms around the guest (x y z from it, Å)": "Ti -1.78 1.33 0.00; Ti 1.78 -1.33 0.00; Ti 1.02 1.51 -1.53; Ti -1.02 -1.51 1.53; Ti 1.02 1.51 1.53; Ti -1.02 -1.51 -1.53; N -0.01 2.61 0.00; N 0.01 -2.61 0.00; N -2.49 0.03 -1.51; N 2.49 -0.03 1.51; N 2.49 -0.03 -1.51; N -2.49 0.03 1.51"}}]}, "at the N vacancy": {"lone vacancy's formation energy, eV": {"r²SCAN": 4.51, "r²SCAN+rVV10": 4.68, "PBEsol": 4.7, "RPBE": 3.74}, "solution energy, with the making of the vacancy, eV": {"from Cl₂ gas": {"static": {"r²SCAN": 4.15, "r²SCAN+rVV10": 4.13, "PBEsol": 3.99, "RPBE": 4.0}, "with zero-point energies": {"r²SCAN": 4.21, "r²SCAN+rVV10": 4.19, "PBEsol": 4.05, "RPBE": 4.06}}, "from HCl, leaving H₂": {"static": {"r²SCAN": 5.13, "r²SCAN+rVV10": 5.1, "PBEsol": 4.93, "RPBE": 4.91}, "with zero-point energies": {"r²SCAN": 5.15, "r²SCAN+rVV10": 5.13, "PBEsol": 4.95, "RPBE": 4.94}}}, "binding energy, eV": {"static": {"r²SCAN": 1.91, "r²SCAN+rVV10": 1.92, "PBEsol": 2.01, "RPBE": 1.86}, "with zero-point energies": {"r²SCAN": 1.91, "r²SCAN+rVV10": 1.92, "PBEsol": 2.01, "RPBE": 1.86}}, "agreement": "r²SCAN, r²SCAN+rVV10, PBEsol and RPBE put the static binding energy from 1.86 to 2.01 eV, a spread of 8% of r²SCAN's value.", "log₁₀ of the vacancies per host atom that would trap half of the guests": {"100 °C": {"r²SCAN": -25.4, "r²SCAN+rVV10": -25.5, "PBEsol": -26.7, "RPBE": -24.7}, "400 °C": {"r²SCAN": -13.9, "r²SCAN+rVV10": -13.9, "PBEsol": -14.6, "RPBE": -13.5}, "800 °C": {"r²SCAN": -8.5, "r²SCAN+rVV10": -8.5, "PBEsol": -9.0, "RPBE": -8.2}}, "in r²SCAN": {"form": "The guest is on a site of N, 0.0 Å from its centre.", "guest's nearest atoms' distances, Å": {"Ti": [2.22, 2.22, 2.26, 2.26, 2.26, 2.26]}, "guest's Bader charge, e": -1.55, "guest's Bader volume, Å³": 17.1, "quanta of the guest's vibrations, meV": [45, 50, 52], "relaxation volume, Å³": 12.0, "strain energy of the fixed cell, eV": 0.08, "atoms around the guest (x y z from it, Å)": "Ti 1.57 1.57 0.00; Ti -1.57 -1.57 0.00; Ti 1.08 -1.08 -1.67; Ti -1.08 1.08 -1.67; Ti 1.08 -1.08 1.67; Ti -1.08 1.08 1.67; N 0.00 0.00 -3.07; N 0.00 0.00 3.07"}}, "at the Ti vacancy": {"lone vacancy's formation energy, eV": {"r²SCAN": 3.83, "r²SCAN+rVV10": 3.98, "PBEsol": 4.06, "RPBE": 3.44}, "solution energy, with the making of the vacancy, eV": {"from Cl₂ gas": {"static": {"r²SCAN": 2.87, "r²SCAN+rVV10": 2.78, "PBEsol": 2.94, "RPBE": 3.14}, "with zero-point energies": {"r²SCAN": 2.9, "r²SCAN+rVV10": 2.81, "PBEsol": 2.98, "RPBE": 3.18}}, "from HCl, leaving H₂": {"static": {"r²SCAN": 3.84, "r²SCAN+rVV10": 3.75, "PBEsol": 3.88, "RPBE": 4.05}, "with zero-point energies": {"r²SCAN": 3.85, "r²SCAN+rVV10": 3.75, "PBEsol": 3.88, "RPBE": 4.06}}}, "binding energy, eV": {"static": {"r²SCAN": 2.53, "r²SCAN+rVV10": 2.58, "PBEsol": 2.41, "RPBE": 2.43}, "with zero-point energies": {"r²SCAN": 2.54, "r²SCAN+rVV10": 2.6, "PBEsol": 2.43, "RPBE": 2.44}}, "agreement": "r²SCAN, r²SCAN+rVV10, PBEsol and RPBE put the static binding energy from 2.41 to 2.58 eV, a spread of 7% of r²SCAN's value.", "log₁₀ of the vacancies per host atom that would trap half of the guests": {"100 °C": {"r²SCAN": -34.4, "r²SCAN+rVV10": -35.2, "PBEsol": -32.9, "RPBE": -33.1}, "400 °C": {"r²SCAN": -19.2, "r²SCAN+rVV10": -19.6, "PBEsol": -18.3, "RPBE": -18.4}, "800 °C": {"r²SCAN": -12.1, "r²SCAN+rVV10": -12.3, "PBEsol": -11.6, "RPBE": -11.6}}, "in r²SCAN": {"form": "The guest lies 1.35 Å from the nearest site, which is one of Ti. Site with no atom of its own within 0.7 Å: Ti (1.3 Å from the guest).", "guest's nearest atoms' distances, Å": {"Ti": [2.37, 2.43, 2.43, 2.43, 2.43], "N": [2.5, 2.74, 2.74, 2.8]}, "guest's Bader charge, e": -0.89, "guest's Bader volume, Å³": 17.3, "quanta of the guest's vibrations, meV": [28, 36, 43], "relaxation volume, Å³": 5.9, "strain energy of the fixed cell, eV": 0.02, "atoms around the guest (x y z from it, Å)": "Ti -1.94 1.37 0.00; Ti 0.71 1.74 1.53; Ti 0.71 1.74 -1.53; Ti -1.41 -1.30 -1.50; Ti -1.41 -1.30 1.50; N -0.43 -2.46 0.00; N 2.21 0.29 -1.59; N 2.21 0.29 1.59; N -0.36 2.78 0.00; N -2.82 0.24 1.51; N -2.82 0.24 -1.51; Ti 3.11 1.21 0.00; Ti 1.15 -0.74 -3.06; Ti 1.15 -0.74 3.06"}}}, "notes_on_the_results": {"doubts": ["This crystal has empty places, and in the lowest interstitial at least one of its atoms has left its own site, which may take a high barrier. The values assume that such an atom stays near, though it may go off altogether and leave the guest with a vacancy. By the quicker settings, the guest in the undisturbed crystal lies about 0.1 eV higher, and would have a higher solution energy, a stronger binding to vacancies and perhaps a lower barrier, by up to that much."]}, "run_times": ["a perfect crystal, relaxed in r²SCAN in VASP, 3 runs (2 to 6 atoms): 251 to 733 s each on 32 vCPUs (AMD EPYC).", "a perfect crystal, relaxed in PBEsol in VASP, 2 runs (2 to 6 atoms): 151 to 274 s each on 32 vCPUs (AMD EPYC).", "a perfect crystal, relaxed in RPBE in VASP, 2 runs (2 to 6 atoms): 138 to 356 s each on 32 vCPUs (AMD EPYC).", "a perfect crystal, relaxed in r²SCAN+rVV10 in VASP, 2 runs (2 to 6 atoms): 262 to 599 s each on 32 vCPUs (AMD EPYC).", "a reference gas, relaxed in r²SCAN in VASP, with its vibrations, 4 runs (2 atoms): 197 to 351 s each on 16 vCPUs (AMD EPYC).", "a reference gas, relaxed in PBEsol in VASP, with its vibrations, 4 runs (2 atoms): 118 to 195 s each on 16 vCPUs (AMD EPYC).", "a reference gas, relaxed in RPBE in VASP, with its vibrations, 4 runs (2 atoms): 90 to 185 s each on 16 vCPUs (AMD EPYC).", "a reference gas, relaxed in r²SCAN+rVV10 in VASP, with its vibrations, 4 runs (2 atoms): 550 to 1,448 s each on 16 vCPUs (AMD EPYC).", "single points in r²SCAN and r²SCAN+rVV10 in VASP, with Bader charges by critic2, and r²SCAN's levels on the fine mesh, 11 runs (95 to 97 atoms): 3,637 to 10,049 s each on 32 vCPUs (AMD EPYC, Intel Xeon).", "a PBEsol single point in VASP, on the coarse mesh, 11 runs (95 to 97 atoms): 456 to 759 s each on 16 vCPUs (AMD EPYC, Intel Xeon).", "a RPBE single point in VASP, on the coarse mesh, 11 runs (95 to 97 atoms): 792 to 1,399 s each on 16 vCPUs (AMD EPYC, Intel Xeon).", "a search for forms and paths with the learned potential PET-MAD-S 1.6, which only proposes structures (97 atoms): 1,114 s on 8 vCPUs (AMD EPYC).", "a search for forms and paths with the learned potential PET-OMat-S 1.0, which only proposes structures (97 atoms): 504 s on 8 vCPUs (Intel Xeon).", "the choice of the next runs, with any further paths from the learned potential PET-MAD-S 1.6, 10 runs: 2 to 5 s each on 4 vCPUs (AMD EPYC, Intel Xeon).", "a r²SCAN single point in VASP, to screen a proposed structure, 45 runs (95 to 97 atoms): 499 to 1,036 s each on 16 vCPUs (AMD EPYC, Intel Xeon).", "a r²SCAN relaxation in VASP, with the guest's force constants, 5 runs (96 to 97 atoms): 1,645 to 2,175 s each on 32 vCPUs (AMD EPYC, Intel Xeon).", "a r²SCAN search for a saddle in VASP, with the guest's force constants and a descent to its ends, 8 runs (97 atoms): 1,072 to 11,519 s each on 32 vCPUs (AMD EPYC, Intel Xeon).", "a r²SCAN search for a saddle in VASP, from an elastic band, with the guest's force constants and a descent to its ends (97 atoms): 16,982 s on 32 vCPUs (AMD EPYC).", "PBEsol single points in VASP, with and without spin, 4 runs (96 to 97 atoms): 1,242 to 2,112 s each on 16 vCPUs (AMD EPYC, Intel Xeon).", "a search for single sites' forms with the learned potential PET-MAD-S 1.6, which only proposes structures, 2 runs (95 atoms): 283 to 437 s each on 4 vCPUs (AMD EPYC, Intel Xeon).", "a search for single sites' forms with the learned potential PET-OMat-S 1.0, which only proposes structures, 2 runs (95 atoms): 299 to 453 s each on 4 vCPUs (AMD EPYC).", "a r²SCAN relaxation in VASP, 2 runs (95 atoms): 684 to 1,169 s each on 32 vCPUs (AMD EPYC, Intel Xeon).", "a search for the guest's forms at a vacancy with the learned potential PET-MAD-S 1.6, which only proposes structures, 4 runs (96 atoms): 100 to 193 s each on 8 vCPUs (AMD EPYC, Intel Xeon).", "a search for the guest's forms at a vacancy with the learned potential PET-OMat-S 1.0, which only proposes structures, 2 runs (96 atoms): 136 to 177 s each on 8 vCPUs (AMD EPYC)."]}